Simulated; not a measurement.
{"property": "how strain changes a point defect's energies", "host": "zinc-blende GaAs", "formula": "GaAs", "defect": "an interstitial Ga", "symbol": "Ga_i", "method": "Plane-wave PAW DFT, in a supercell of 256 sites with one k-point away from Γ, Gaussian smearing of 0.01 eV and no symmetry, at 0 K and without vibrations, dispersion or spin–orbit coupling. Each charge starts from its own lowest site, structure and spin, which a search of many sites, rebonded shapes and random moves had found in r²SCAN and HSE06, without strain. Other low shapes or spins were tried again here, and any that came lower was taken. HSE06 relaxed the atoms to 0.005 eV/Å without strain, and to 0.01 at each strain of the series. DD-r²SCAN and r²SCAN each moved the atoms again, without strain. Each method has its own lattice and elastic constants, and its cutoff's middle is 390 eV in HSE06, 450 eV in DD-r²SCAN and 450 eV in r²SCAN. DD-r²SCAN is a dielectric-dependent global hybrid on r²SCAN, whose 8.6% of exact exchange is the inverse of r²SCAN's optical permittivity. G₀W₀ gives only the slope of the host's gap, on r²SCAN's orbitals and lattice and among 6×6×6 k-points, and warned that its gap or screening isn't converged. Each relaxed cell was searched for lower electronic states. A strained one starts from the unstrained structure and magnetic order, so another form may come lower under strain. Dipoles come from the stress less the perfect supercell's, averaged over the defect's own symmetry. Charged formation energies have Kumagai and Oba's correction, with r²SCAN's static permittivity and its slope in the strain. Their dipoles take the band edge's own slope, in place of the program's estimated offset.", "known_error": "Against measurements, and as a share of their mean size, HSE06 missed the volumes of 12 dopants in Si, Ge, GaAs and diamond by 20% on average, the pressure shifts of 16 levels in Si, Ge, GaAs and InP by 19%, and the traceless dipoles of 6 defects in Si and diamond by 26%, with every clear sign right. Most of those levels' shifts are largely the band's own. No other host was checked, and so no oxide or nitride.", "definitions": "Strain and stress are positive in tension. The conventional cell's a lies along x and its b in the plane of x and y, and tensors are listed as xx, yy, zz, yz, xz and xy. The elastic dipole is minus the formation energy's slope in the strain, with the atoms' chemical potentials fixed. The relaxation volume is that energy's slope in the pressure, where 1 Å³ is 6.24 meV/GPa. It's the crystal's change of volume at a fixed number of sites. An atom's listed neighbours are only its nearest, and may leave out bonds that are over about a tenth longer. A charged defect's values depend on where its electrons go, and have the Fermi level tied to the valence band's top unless they name the conduction band. Where a strain splits either edge, dipoles and slopes take its mean, while the series takes the highest valence state and the lowest conduction one. Under biaxial strain the crystal is a film on the named plane with a free face, and under uniaxial stress a bar along the named direction with free sides, both by linear elasticity.", "notes": [], "host_crystal": {"space_group": "F-43m", "a_b_c_Å": {"HSE06": [5.684, 5.684, 5.684], "DD-r²SCAN": [5.658, 5.658, 5.658], "r²SCAN": [5.668, 5.668, 5.668]}, "volume_per_atom_Å3": {"HSE06": 22.95, "DD-r²SCAN": 22.64, "r²SCAN": 22.76}, "bulk_modulus_GPa": {"HSE06": 72, "DD-r²SCAN": 75, "r²SCAN": 72}, "elastic_constants_in_HSE06_GPa": {"C11": 117, "C12": 50, "C44": 60}, "band_gap_eV": {"HSE06": 1.28, "DD-r²SCAN": 1.4, "r²SCAN": 0.96}, "gap_under_pressure_meV_per_GPa": {"HSE06": 117.0, "DD-r²SCAN": 113.9, "r²SCAN": 110.7, "G₀W₀": 123.9}, "dipole_to_add_per_unit_charge_for_the_conduction_band_in_HSE06_eV": [8.4, 8.4, 8.4, 0.0, 0.0, 0.0]}, "states": [{"charge": 1, "net_spin_μB": 0, "structure_in_HSE06": {"point_group_within_0.04_Å": "-43m", "in_words": "One Ga lies between the sites, with 4 Ga at 2.65 Å and 6 As at 2.88 to 2.89 Å.", "nearest_atoms_Å": ["Ga 0.00 0.00 0.00", "Ga 1.53 -1.53 1.53", "Ga -1.53 1.53 1.53", "Ga -1.53 -1.53 -1.53", "Ga 1.53 1.53 -1.53", "As 0.00 -2.89 0.00", "As 2.88 0.00 0.00", "As -2.88 0.00 0.00", "As 0.00 2.88 0.00", "As 0.00 0.00 2.89", "As 0.00 0.00 -2.88"]}, "Bader_charges_and_volumes_in_HSE06": "Ga +0.37 e and 15.9 Å³; the perfect host's As -0.82 e and 29.4 Å³; the perfect host's Ga +0.82 e and 16.5 Å³", "elastic_dipole_eV": {"HSE06": [9.5, 9.5, 9.5, 0.0, 0.0, 0.0], "DD-r²SCAN": [9.6, 9.6, 9.6, 0.0, 0.0, 0.0], "r²SCAN": [9.5, 9.5, 9.5, 0.0, 0.0, 0.0]}, "relaxation_volume_Å3": {"HSE06": 21.0, "DD-r²SCAN": 20.6, "r²SCAN": 21.0}, "relaxation_volume_with_the_Fermi_level_at_the_conduction_band_Å3": {"HSE06": 39.8, "DD-r²SCAN": 38.9, "r²SCAN": 38.7}, "slopes_of_the_formation_energy": {"meV_per_%_of_biaxial_strain": {"(0 0 1)": {"HSE06": -109, "DD-r²SCAN": -110, "r²SCAN": -109}}, "meV_per_%_of_strain_under_uniaxial_stress": {"[1 1 0]": {"HSE06": -53, "DD-r²SCAN": -54, "r²SCAN": -53}}}}], "agreement_of_the_methods": "Each of the defect's volumes and slopes has 3 methods. Of the 4 that aren't close to zero, they agree on every sign, and their range is a median 2% of the largest size.", "series_in_HSE06": {"hydrostatic_pressure": {"volume_change_%": [-1.5, 0.0, 1.5], "pressure_GPa": [1.12, 0.0, -1.04], "band_gap_eV": [1.413, 1.285, 1.158], "charge_+1": {"change_in_formation_energy_meV": [144, 0, -138], "the_same_at_the_conduction_band_meV": [272, 0, -265], "mean_distance_from_Ga_to_its_4_nearest_Ga_Å": [2.642, 2.652, 2.663]}}, "biaxial_strain_on_(0 0 1)": {"strain_%": [-2.0, -1.0, 0.0, 1.0, 2.0], "stress_GPa": [-2.67, -1.29, 0.0, 1.2, 2.32], "volume_change_per_unit_strain": 1.15, "band_gap_eV": [1.392, 1.342, 1.285, 1.114, 0.947], "rise_of_the_valence_top_beyond_its_mean_slope_meV": [82, 39, 0, 72, 141], "what_spin–orbit_coupling_would_add_to_that_rise_meV": [1, 1, 0, -29, -48], "charge_+1": {"change_in_formation_energy_meV": [304, 148, 0, -35, -71], "the_same_at_the_conduction_band_meV": [411, 206, 0, -206, -408], "mean_distance_from_Ga_to_its_4_nearest_Ga_Å": [2.636, 2.644, 2.652, 2.66, 2.668]}}, "uniaxial_stress_along_[1 1 0]": {"strain_%": [-1.0, 0.0, 1.0], "stress_GPa": [-1.25, 0.0, 1.19], "volume_change_per_unit_strain": 0.56, "band_gap_eV": [1.27, 1.285, 1.2], "rise_of_the_valence_top_beyond_its_mean_slope_meV": [59, 0, 34], "what_spin–orbit_coupling_would_add_to_that_rise_meV": [-24, 0, -7], "charge_+1": {"change_in_formation_energy_meV": [112, 0, -20], "the_same_at_the_conduction_band_meV": [97, 0, -104], "mean_distance_from_Ga_to_its_4_nearest_Ga_Å": [2.648, 2.652, 2.656]}}}, "run_times": ["r²SCAN relaxation and search for lower states of the perfect supercell, in the DFT code (256 atoms): 281 s on 32 vCPUs (AMD EPYC).", "r²SCAN relaxation, in the DFT code, 2 runs (257 atoms): 347 to 421 s each on 16 vCPUs (AMD EPYC, Intel Xeon).", "HSE06 relaxation and search for lower states of the perfect supercell, in the DFT code (256 atoms): 90 s on one H200.", "HSE06 relaxation and search for lower states, in the DFT code (257 atoms): 99 s on one H100.", "HSE06 relaxations and searches for lower states under strain of the perfect supercell, in the DFT code, 3 runs (256 atoms): 169 to 311 s each on one H200.", "HSE06 relaxations and searches for lower states under strain, in the DFT code (257 atoms): 750 s on one H100.", "DD-r²SCAN relaxation and search for lower states of the perfect supercell, in the DFT code (256 atoms): 122 s on one H200.", "DD-r²SCAN relaxation and search for lower states, in the DFT code (257 atoms): 128 s on one H100.", "r²SCAN relaxation and search for lower states, in the DFT code (257 atoms): 553 s on 32 vCPUs (Intel Xeon)."]}